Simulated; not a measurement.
{"material": "Fm-3m Co(111) on R3m MoS₂(0001)", "family": "metals on semiconductors and insulators", "design": {"substrate": "MoS2 R3m", "film": "Co Fm-3m", "fit": 1}, "method": "One abrupt interface between two stoichiometric slabs in vacuum, at 0 K, with the film strained to the substrate. Each crystal was relaxed beforehand in r²SCAN+rVV10 in VASP. The learned potential PET-MAD ranked its faces and endings, and with D3 chose the arrangement, and but for a ferromagnet set the film's thinning and inner displacements and each slab's far face, which DFT holds as they are. r²SCAN+rVV10 in our DFT code (PAW, 480 eV, dipole correction) relaxed up to 6 Å on each side of the interface, and the same atoms of each slab alone, for up to three pairs of endings. The values are those of the pair with the highest work of separation less what its two cuts cost in the potential. Band edges are those of the unstrained bulk crystals in HSE06, plus any spin–orbit shift from r²SCAN in VASP, lined up by the atoms' potentials in each slab's middle, and followed to the interface along any field there.", "check_against_measurements": {"summary": "The barriers were compared with published measurements on 249 pairs, whatever face was measured and with a pair's two barriers related by its measured gap, and were 0.45 eV off for electrons and 0.53 for holes (root mean square), with the largest misses on wide gaps. Their differences between two substrates under one metal beat predicting none, though for electrons only narrowly without the gaps of over 5 eV, but those between two metals on one substrate didn't: they were 0.44 eV off against 0.38, though 70% of those measured at 0.2 eV or more had the right sign. The works were compared with those of 62 pairs, mostly from liquid drops on ceramics or glass and then raised by 28% (the median by which the solid metals' calculated surface energies exceed their liquids' measured surface tensions), and were 0.76 J/m² too high on average, most of all on nitrides, SiC and diamond, and their differences were worse than predicting none (1.04 against 0.54 J/m²). The dipole is unchecked. Where two metals' barriers were calculated to differ by 0.65 eV or more, the measured difference was typically a third of that, so a ranking of metals is the calculation's, and may not hold in real contacts. The 25 electron barriers that were calculated at 0.6 eV or less, with 1.5 eV or more for holes, were 0.5 eV too low on average. About a fifth of the library was added after this comparison: most of its magnets, ordered alloys and semimetals, every crystal of over 24 atoms, and those with Pr, Nd or a noble gas. Eleven electron barriers with those metals, seven of them Cr's, were then 0.77 eV off, or 0.43 without Cr on BN, which was 2.2 eV too low. Three more were stopped unfinished.", "properties": {"electron barrier": {"bar": "missed, with an error in a change of substrate of 0.63 eV, against a bar of 0.40 and 1.31 for predicting no change", "least_change_taken_as_resolved": "0.65 eV"}, "hole barrier": {"bar": "missed, with an error in a change of substrate of 0.80 eV, against a bar of 0.40 and 1.71 for predicting no change", "least_change_taken_as_resolved": "0.8 eV"}}, "failed": {"a barrier's change between two metals on one substrate": "an error of 0.44 eV, against a bar of 0.40 and 0.38 for predicting no change", "work of separation": "an error in a change of 1.04 J/m², against a bar of 0.45 and 0.54 for predicting no change"}}, "known_limit": "Against measurements of liquid metals on crystals with a gap, this method's works of separation did worse than predicting no change. They are those of ideal, clean faces, and can be many times the measured ones, above all on diamond, SiC and nitrides. Our DFT code often warns that a k-mesh, which is shifted off Γ, lacks the crystal's symmetry. For 107 bulk crystals with that warning, the HSE06 gaps were within 0.1 eV of VASP's. Its effect on the slabs is untested.", "warnings": ["Nothing tests whether the two crystals would react, or whether this interface could be grown. Other faces, endings or oxygen contents can give very different values."], "substrate": {"formula": "MoS2", "space_group": "R3m", "lattice_lengths_A": [3.178, 3.178, 18.608], "face": "(0001)", "cells_in_the_ending": 1, "outer_planes_before_relaxing": "S, Mo at 1.6 Å", "hse06_gap_eV": 1.41, "spin_orbit_coupling_included": true, "bare_ionisation_energy_eV": 5.74, "bare_electron_affinity_eV": 4.33}, "film": {"formula": "Co", "space_group": "Fm-3m", "lattice_lengths_A": [3.502, 3.502, 3.502], "face": "(111)", "cells_in_the_ending": 1, "outer_planes_before_relaxing": "Co, Co at 2.0 Å", "bare_work_function_eV": 5.33}, "fit": "7 cells of Co(111) on 4 of MoS₂(0001), with [3-1-2] along [1-210], in 35.0 Å² and 90 atoms; the film is strained by −3.0% and −3.0% in the plane and +3.3% along its normal", "values": {"electron_barrier_eV": 0.63, "hole_barrier_eV": 0.78, "work_of_separation_J_per_m2": 1.16, "shortest_distance_across_A": 2.17, "interface_dipole_eV": 0.38}, "standard_errors": {}, "definitions": {"electron_barrier_eV": "The substrate's conduction edge less the Fermi level.", "hole_barrier_eV": "The Fermi level less the substrate's valence edge.", "work_of_separation_J_per_m2": "The energy to part the interface into two relaxed slabs, with the film still strained.", "shortest_distance_across_A": "The shortest distance between an atom of the substrate and one of the film.", "interface_dipole_eV": "How far joining raises the film's levels against the substrate's, from where a common vacuum level puts them."}, "search": ["the learned potential PET-MAD, with D3's dispersion, relaxed 32 placings, and has a work of separation of 2.06 J/m² for this one", "MoS₂ ends, before relaxing and in one cell of its face, in S, Mo at 1.6 Å", "the potential has no spin, and was given Ni in place of Co", "in the search, ferromagnetic Co kept its bulk's structure throughout"], "other_endings": [], "bonding": "shortest distance across 2.17 Å (Co–S, the film's atom first); contacts within 1.17 times their covalent radii and 0.7 Å of both atoms' shortest: Co–S 20.0 per nm² at 2.17–2.46 Å", "structure": {"cell_A": [[6.355, 0.0, 0.0], [-3.178, 5.504, 0.0], [0.0, 0.0, 48.0]], "symbols": "S Mo S S Mo S S Mo S S Mo S S Mo S S Mo S S Mo S S Mo S S Mo S S Mo S S Mo S S Mo S S Mo S S Mo S S Mo S S Mo S Co Co Co Co Co Co Co Co Co Co Co Co Co Co Co Co Co Co Co Co Co Co Co Co Co Co Co Co Co Co Co Co Co Co Co Co Co Co Co Co Co Co", "substrate_atoms": 48, "positions_from_the_learned_potential_A": [[1.59, 0.93, 6.99], [1.59, 2.76, 8.55], [1.59, 0.93, 10.1], [-0.0, 0.0, 13.14], [-0.0, 1.83, 14.69], [0.0, 0.0, 16.25], [-0.0, 1.83, 19.34], [1.59, 0.92, 20.89], [0.0, 1.83, 22.45], [1.56, 0.9, 25.44], [1.57, 2.73, 27.0], [1.54, 0.9, 28.62], [-0.0, 3.68, 6.99], [3.18, 0.01, 8.55], [-0.0, 3.68, 10.1], [4.77, 2.75, 13.14], [-1.59, 4.59, 14.69], [-1.59, 2.75, 16.25], [-1.59, 4.59, 19.34], [-0.0, 3.67, 20.89], [-1.59, 4.59, 22.45], [-0.01, 3.65, 25.44], [-0.04, 5.48, 26.99], [0.0, 3.67, 28.61], [4.76, 0.93, 6.99], [-1.59, 2.76, 8.55], [4.76, 0.93, 10.1], [3.18, 0.0, 13.14], [3.18, 1.83, 14.69], [3.18, 0.0, 16.25], [3.18, 1.83, 19.34], [4.77, 0.92, 20.89], [3.18, 1.83, 22.45], [4.75, 0.9, 25.44], [4.76, 2.75, 26.99], [4.75, 0.9, 28.48], [3.18, 3.68, 6.99], [-0.0, 0.01, 8.55], [3.18, 3.68, 10.1], [1.59, 2.75, 13.14], [1.59, 4.59, 14.69], [1.59, 2.75, 16.25], [1.59, 4.59, 19.34], [3.18, 3.67, 20.89], [1.59, 4.59, 22.45], [3.16, 3.64, 25.44], [3.17, 5.47, 26.99], [3.17, 3.62, 28.62], [0.62, 5.37, 41.01], [1.98, 5.11, 38.92], [4.71, 0.91, 36.83], [0.62, 5.37, 34.74], [1.98, 5.11, 32.65], [4.71, 0.91, 30.56], [-1.65, 4.58, 41.01], [-0.29, 4.32, 38.92], [2.44, 0.13, 36.83], [-1.65, 4.58, 34.74], [-0.29, 4.32, 32.65], [2.44, 0.13, 30.56], [0.17, 3.01, 41.01], [1.53, 2.75, 38.92], [1.08, 4.06, 36.83], [0.17, 3.01, 34.74], [1.53, 2.75, 32.65], [1.08, 4.06, 30.56], [2.44, 3.8, 41.01], [3.8, 3.54, 38.92], [3.35, 4.85, 36.83], [2.44, 3.8, 34.74], [3.8, 3.54, 32.65], [3.35, 4.85, 30.56], [4.25, 2.22, 41.01], [-0.74, 1.96, 38.92], [-1.19, 3.27, 36.83], [4.25, 2.22, 34.74], [-0.74, 1.96, 32.65], [-1.19, 3.27, 30.56], [-0.29, 0.65, 41.01], [1.08, 0.39, 38.92], [0.62, 1.7, 36.83], [-0.29, 0.65, 34.74], [1.08, 0.39, 32.65], [0.62, 1.7, 30.56], [1.98, 1.44, 41.01], [3.35, 1.18, 38.92], [2.89, 2.49, 36.83], [1.98, 1.44, 34.74], [3.35, 1.18, 32.65], [2.89, 2.49, 30.56]], "relaxed_positions_A": [[1.59, 0.93, 6.99], [1.59, 2.76, 8.55], [1.59, 0.93, 10.1], [0.0, 0.0, 13.14], [0.0, 1.83, 14.69], [0.0, 0.0, 16.25], [0.0, 1.83, 19.34], [1.59, 0.92, 20.89], [0.0, 1.83, 22.45], [1.56, 0.9, 25.4], [1.57, 2.73, 26.94], [1.54, 0.9, 28.56], [-0.0, 3.68, 6.99], [3.18, 0.01, 8.55], [-0.0, 3.68, 10.1], [4.77, 2.75, 13.14], [-1.59, 4.59, 14.69], [-1.59, 2.75, 16.25], [-1.59, 4.59, 19.34], [0.0, 3.67, 20.89], [-1.59, 4.59, 22.45], [-0.01, 3.65, 25.4], [-0.03, 5.49, 26.94], [0.01, 3.68, 28.56], [4.76, 0.93, 6.99], [-1.59, 2.76, 8.55], [4.76, 0.93, 10.1], [3.18, 0.0, 13.14], [3.18, 1.83, 14.69], [3.18, 0.0, 16.25], [3.18, 1.83, 19.34], [4.77, 0.92, 20.89], [3.18, 1.83, 22.45], [4.75, 0.9, 25.39], [4.76, 2.74, 26.94], [4.75, 0.9, 28.47], [3.18, 3.68, 6.99], [-0.0, 0.01, 8.55], [3.18, 3.68, 10.1], [1.59, 2.75, 13.14], [1.59, 4.59, 14.69], [1.59, 2.75, 16.25], [1.59, 4.59, 19.34], [3.18, 3.67, 20.89], [1.59, 4.59, 22.45], [3.16, 3.64, 25.4], [3.16, 5.47, 26.94], [3.17, 3.62, 28.56], [0.63, 5.37, 40.96], [1.99, 5.11, 38.87], [4.71, 0.91, 36.78], [0.63, 5.37, 34.73], [1.98, 5.11, 32.67], [4.71, 0.91, 30.64], [-1.64, 4.58, 40.96], [-0.28, 4.32, 38.87], [2.44, 0.13, 36.78], [-1.64, 4.58, 34.74], [-0.29, 4.32, 32.68], [2.41, 0.16, 30.67], [0.17, 3.01, 40.96], [1.53, 2.75, 38.87], [1.08, 4.06, 36.78], [0.17, 3.01, 34.73], [1.53, 2.75, 32.68], [1.04, 4.06, 30.68], [2.44, 3.8, 40.96], [3.8, 3.53, 38.87], [3.35, 4.84, 36.78], [2.44, 3.8, 34.73], [3.8, 3.54, 32.68], [3.33, 4.82, 30.68], [4.26, 2.22, 40.96], [-0.73, 1.96, 38.87], [-1.19, 3.27, 36.78], [4.26, 2.23, 34.73], [-0.74, 1.96, 32.67], [-1.16, 3.28, 30.68], [-0.28, 0.65, 40.96], [1.08, 0.39, 38.87], [0.63, 1.7, 36.78], [-0.28, 0.65, 34.73], [1.07, 0.38, 32.68], [0.64, 1.68, 30.69], [1.99, 1.44, 40.96], [3.35, 1.17, 38.87], [2.9, 2.49, 36.78], [1.99, 1.44, 34.73], [3.35, 1.17, 32.67], [2.91, 2.52, 30.68]], "largest_force_eV_per_A": 0.054}, "run_times": ["structure search with the learned potential PET-MAD and D3 (90 atoms): 132 s on 16 vCPUs (AMD EPYC).", "r²SCAN+rVV10 potentials and edges of a bulk crystal in our DFT code (3 atoms): 9 s on 16 vCPUs (AMD EPYC).", "HSE06 band edges of a bulk crystal in our DFT code (3 atoms): 17 s on 16 vCPUs (AMD EPYC).", "r²SCAN+rVV10 relaxation of a slab in our DFT code, 3 runs (42 to 90 atoms): 29 to 661 s each on 16 vCPUs (AMD EPYC, Intel Xeon).", "r²SCAN+rVV10 single point of a slab in our DFT code (90 atoms): 254 s on 60 vCPUs (AMD EPYC).", "r²SCAN+rVV10 single point of a slab in our DFT code, 2 runs (42 to 48 atoms): 37 to 133 s each on 16 vCPUs (AMD EPYC)."]}